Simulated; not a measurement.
{"material": "Pm-3m NbIr₃(110) on P-3m1 SrMg₂As₂(0001)", "family": "metals on semiconductors and insulators", "design": {"substrate": "SrMg2As2", "film": "NbIr3", "fit": 1}, "method": "One abrupt interface between two stoichiometric slabs in vacuum, at 0 K, with the film strained to the substrate. Indices are on the axes of each space group's standard setting. Each crystal was relaxed beforehand in r²SCAN+rVV10 in VASP. The learned potential PET-MAD ranked its faces and endings, and with D3 chose the arrangement, and but for magnetic metals and some other magnets set the film's thinning and inner displacements and each slab's far face, which DFT holds as they are. r²SCAN+rVV10 in our DFT code (PAW, 480 eV, dipole correction) relaxed up to 6 Å on each side of the interface, and the same atoms of each slab alone, for up to three pairs of endings. The values are those of the pair with the highest work of separation less the cost of its two cuts, which is the potential's less what the bare slabs gain in DFT. Band edges are those of the unstrained bulk crystals in HSE06, plus any spin–orbit shift from r²SCAN in VASP, lined up by the atoms' potentials in each slab's middle, and followed to the interface along any field there.", "check_against_measurements": {"summary": "The barriers were compared with published measurements on 249 pairs, whatever face was measured and with a pair's two barriers related by its measured gap, and were 0.45 eV off for electrons and 0.53 for holes (root mean square), with the largest misses on wide gaps. Their differences between two substrates under one metal beat predicting none, though for electrons only narrowly without the gaps of over 5 eV, but those between two metals on one substrate didn't: they were 0.44 eV off against 0.38, though 70% of those measured at 0.2 eV or more had the right sign. The works were compared with those of 62 pairs, mostly from liquid drops on ceramics or glass and then raised by 28% (the median by which the solid metals' calculated surface energies exceed their liquids' measured surface tensions), and were 0.76 J/m² too high on average, most of all on nitrides, SiC and diamond, and their differences were worse than predicting none (1.04 against 0.54 J/m²). The dipole is unchecked. Where two metals' barriers were calculated to differ by 0.65 eV or more, the measured difference was typically a third of that, so a ranking of metals is the calculation's, and may not hold in real contacts. The 25 electron barriers that were calculated at 0.6 eV or less, with 1.5 eV or more for holes, were 0.5 eV too low on average. About a fifth of the library was added after this comparison: most of its magnets, ordered alloys and semimetals, every crystal of over 24 atoms, and those with Pr, Nd or a noble gas. Eleven electron barriers with those metals, seven of them Cr's, were then 0.77 eV off, or 0.43 without Cr on BN, which was 2.2 eV too low. Three more were stopped unfinished.", "properties": {"electron barrier": {"bar": "missed, with an error in a change of substrate of 0.63 eV, against a bar of 0.40 and 1.31 for predicting no change", "least_change_taken_as_resolved": "0.65 eV"}, "hole barrier": {"bar": "missed, with an error in a change of substrate of 0.80 eV, against a bar of 0.40 and 1.71 for predicting no change", "least_change_taken_as_resolved": "0.8 eV"}}, "failed": {"a barrier's change between two metals on one substrate": "an error of 0.44 eV, against a bar of 0.40 and 0.38 for predicting no change", "work of separation": "an error in a change of 1.04 J/m², against a bar of 0.45 and 0.54 for predicting no change"}}, "known_limit": "Against measurements of liquid metals on crystals with a gap, this method's works of separation did worse than predicting no change. They are those of ideal, clean faces, and can be many times the measured ones, above all on diamond, SiC and nitrides.", "warnings": ["Nothing tests how far the two crystals would react in time, or whether this interface could be grown. Other faces, endings or oxygen contents can give very different values."], "substrate": {"formula": "SrMg2As2", "space_group": "P-3m1", "lattice_lengths_A": [4.402, 4.402, 7.389], "face": "(0001)", "cells_in_the_ending": 1, "outer_planes_before_relaxing": "Mg, As at 0.8 Å, Sr at 2.7 Å", "on_the_relaxed_bare_face": "each element's outermost atom lies at a depth of 0.0 Å for Mg, 0.6 Å for As and 2.6 Å for Sr", "hse06_gap_eV": 1.86, "r2scan_rvv10_gap_without_spin_orbit_coupling_eV": 1.7, "spin_orbit_coupling_included": true, "bare_ionisation_energy_eV": 4.18, "bare_electron_affinity_eV": 2.33}, "film": {"formula": "NbIr3", "space_group": "Pm-3m", "lattice_lengths_A": [3.888, 3.888, 3.888], "face": "(110)", "cells_in_the_ending": 1, "outer_planes_before_relaxing": "Ir₂, NbIr at 1.4 Å, Ir₂ at 2.7 Å", "on_the_relaxed_bare_face": "each element's outermost atom lies at a depth of 0.0 Å for Ir and 1.2 Å for Nb", "note": "The lattice lengths are the unstrained crystal's, and the bare levels the strained film's.", "bare_work_function_eV": 4.62}, "fit": "4 cells of NbIr₃(110) on 5 of SrMg₂As₂(0001), with [001] along [1-100], in 83.9 Å² and 155 atoms; the film is strained by +0.1% and −1.9% in the plane and +0.8% along its normal", "values": {"electron_barrier_eV": 0.78, "hole_barrier_eV": 1.08, "work_of_separation_J_per_m2": 3.0, "shortest_distance_across_A": 2.48, "interface_dipole_eV": 1.51}, "standard_errors": {}, "definitions": {"electron_barrier_eV": "The substrate's conduction edge less the Fermi level.", "hole_barrier_eV": "The Fermi level less the substrate's valence edge.", "work_of_separation_J_per_m2": "The energy to part the interface into two relaxed slabs, with the film still strained.", "shortest_distance_across_A": "The shortest distance between an atom of the substrate and one of the film.", "interface_dipole_eV": "How far joining raises the film's levels against the substrate's, from where a common vacuum level puts them."}, "search": ["the learned potential PET-MAD, with D3's dispersion, relaxed 32 placings of 2 pairs of endings, and has a work of separation of 3.17 J/m² for this one", "SrMg₂As₂ ends, before relaxing and in one cell of its face, in Mg, As at 0.8 Å, Sr at 2.7 Å", "NbIr₃ ends, before relaxing and in one cell of its face, in Ir₂, NbIr at 1.4 Å, Ir₂ at 2.7 Å"], "other_endings": ["in the same DFT with NbIr₃ ending in NbIr, Ir₂ at 1.4 Å, NbIr at 2.7 Å, which ranks 0.75 J/m² behind: electron barrier 0.73 eV, hole barrier 1.13 eV, dipole +0.86 eV and work of separation 2.24 J/m², with a bare work function of 3.92 eV for NbIr₃ and Ir–Mg nearest across (its joined cell's furthest atom, of Mg, moved 0.68 Å)"], "bonding": "shortest distance across 2.48 Å (Ir–As, the film's atom first); contacts within 1.17 times their covalent radii and 0.7 Å of both atoms' shortest: Ir–As 9.5 per nm² at 2.48–2.70 Å, Ir–Mg 27.4 per nm² at 2.60–3.06 Å, Nb–Mg 2.4 per nm² at 3.02–3.03 Å", "structure": {"cell_A": [[0.0, 7.624, 0.0], [-11.005, -3.812, 0.0], [0.0, 0.0, 48.0]], "symbols": "Mg As Sr As Mg Mg As Sr As Mg Mg As Sr As Mg Mg As Sr As Mg Mg As Sr As Mg Mg As Sr As Mg Mg As Sr As Mg Mg As Sr As Mg Mg As Sr As Mg Mg As Sr As Mg Mg As Sr As Mg Mg As Sr As Mg Mg As Sr As Mg Mg As Sr As Mg Mg As Sr As Mg Nb Ir Ir Ir Nb Ir Ir Ir Nb Ir Ir Ir Nb Ir Ir Ir Nb Ir Ir Ir Nb Ir Ir Ir Nb Ir Ir Ir Nb Ir Ir Ir Nb Ir Ir Ir Nb Ir Ir Ir Nb Ir Ir Ir Nb Ir Ir Ir Nb Ir Ir Ir Nb Ir Ir Ir Nb Ir Ir Ir Nb Ir Ir Ir Nb Ir Ir Ir Nb Ir Ir Ir Nb Ir Ir Ir Nb Ir Ir Ir", "substrate_atoms": 75, "positions_from_the_learned_potential_A": [[-6.61, 1.27, 7.07], [-8.81, 2.54, 7.66], [-8.8, 0.0, 9.67], [-6.6, 1.27, 11.59], [-8.8, 2.54, 12.4], [-6.6, 1.27, 14.3], [-8.8, 2.54, 15.1], [-8.8, -0.0, 17.04], [-6.6, 1.27, 18.98], [-8.8, 2.54, 19.79], [-6.6, 1.27, 21.68], [-8.78, 2.54, 22.52], [-8.75, -0.03, 24.42], [-6.61, 1.28, 26.46], [-9.05, 2.62, 27.03], [-2.21, 1.27, 7.07], [-4.4, 2.54, 7.66], [-4.4, 0.0, 9.67], [-2.2, 1.27, 11.59], [-4.4, 2.54, 12.4], [-2.2, 1.27, 14.3], [-4.4, 2.54, 15.1], [-4.4, -0.0, 17.04], [-2.2, 1.27, 18.98], [-4.4, 2.54, 19.79], [-2.2, 1.27, 21.68], [-4.43, 2.54, 22.52], [-4.46, -0.02, 24.42], [-2.25, 1.21, 26.02], [-4.15, 2.62, 27.03], [-4.41, 5.09, 7.07], [-6.61, -1.27, 7.66], [-6.6, 3.82, 9.67], [-4.4, 5.08, 11.59], [-6.6, -1.27, 12.4], [-4.4, 5.08, 14.3], [-6.6, -1.27, 15.1], [-6.6, 3.81, 17.04], [-4.4, 5.08, 18.98], [-6.6, -1.27, 19.79], [-4.4, 5.08, 21.68], [-6.6, -1.3, 22.53], [-6.61, 3.84, 24.56], [-4.12, 5.16, 26.49], [-6.6, -1.18, 27.28], [-8.81, -2.54, 7.07], [-0.0, 2.54, 7.66], [-11.0, -3.81, 9.67], [-8.8, -2.54, 11.59], [-0.0, 2.54, 12.4], [-8.8, -2.54, 14.3], [-0.0, 2.54, 15.1], [0.0, 0.0, 17.04], [-8.8, -2.54, 18.98], [-0.0, 2.54, 19.79], [-8.8, -2.54, 21.68], [-10.99, -1.26, 22.48], [-10.99, -3.78, 24.32], [-9.09, -2.46, 26.49], [-0.59, 2.76, 27.2], [-0.0, 5.09, 7.07], [-2.2, 6.36, 7.66], [-2.2, 3.82, 9.67], [-0.0, 5.08, 11.59], [-2.2, 6.35, 12.4], [-0.0, 5.08, 14.3], [-2.2, 6.35, 15.1], [-2.2, 3.81, 17.04], [-0.0, 5.08, 18.98], [-2.2, 6.35, 19.79], [-0.0, 5.08, 21.68], [-2.22, 6.36, 22.47], [-2.22, 3.85, 24.32], [-10.96, 1.21, 26.02], [-1.61, 6.57, 27.2], [-3.86, -1.04, 40.93], [-6.6, -1.03, 40.91], [-2.49, 4.68, 39.73], [-5.22, 4.68, 39.73], [-6.61, -1.03, 38.28], [-3.86, -1.03, 38.31], [-5.23, 4.68, 36.9], [-2.48, 4.68, 36.9], [-3.86, -1.03, 35.51], [-6.61, -1.03, 35.51], [-2.48, 4.69, 34.13], [-5.23, 4.68, 34.13], [-6.61, -1.03, 32.75], [-3.85, -1.03, 32.73], [-5.23, 4.7, 31.39], [-2.47, 4.69, 31.37], [-3.85, -1.02, 29.83], [-6.61, -1.05, 30.04], [-2.55, 4.58, 28.6], [-5.25, 4.64, 28.66], [-9.36, 2.78, 40.93], [-1.1, 6.59, 40.91], [-8.0, 0.87, 39.73], [-10.72, 0.87, 39.73], [-1.11, 6.59, 38.28], [-9.36, 2.78, 38.31], [-10.73, 0.87, 36.9], [-7.99, 0.87, 36.9], [-9.36, 2.78, 35.51], [-1.1, 6.59, 35.51], [-7.98, 0.87, 34.13], [-10.73, 0.87, 34.13], [-1.11, 6.59, 32.71], [-9.36, 2.78, 32.76], [-10.74, 0.88, 31.36], [-7.99, 0.85, 31.38], [-9.34, 2.77, 30.02], [-1.14, 6.61, 29.99], [-7.94, 0.92, 28.68], [-10.73, 0.99, 28.59], [-3.86, 2.78, 40.93], [-6.6, 2.78, 40.91], [-2.49, 0.87, 39.73], [-5.22, 0.87, 39.73], [-6.61, 2.78, 38.28], [-3.86, 2.78, 38.31], [-5.23, 0.87, 36.9], [-2.48, 0.87, 36.9], [-3.86, 2.78, 35.51], [-6.61, 2.78, 35.51], [-2.48, 0.87, 34.13], [-5.23, 0.87, 34.13], [-6.61, 2.78, 32.71], [-3.85, 2.78, 32.76], [-5.23, 0.85, 31.38], [-2.48, 0.88, 31.36], [-3.88, 2.77, 30.02], [-6.6, 2.79, 30.05], [-2.48, 0.99, 28.59], [-5.26, 0.92, 28.68], [-9.36, -1.04, 40.93], [-1.1, 2.78, 40.91], [-8.0, 4.68, 39.73], [-10.72, -2.94, 39.73], [-1.11, 2.78, 38.28], [-9.36, -1.03, 38.31], [-10.73, -2.94, 36.9], [-7.99, 4.68, 36.9], [-9.36, -1.03, 35.51], [-1.1, 2.78, 35.51], [-7.98, 4.69, 34.13], [-10.73, -2.94, 34.13], [-1.1, 2.78, 32.71], [-9.37, -1.03, 32.73], [-10.74, -2.94, 31.37], [-7.98, 4.7, 31.39], [-9.37, -1.02, 29.83], [-1.07, 2.79, 29.99], [-7.96, 4.64, 28.66], [-10.66, -3.04, 28.6]], "relaxed_positions_A": [[-6.61, 1.27, 7.07], [-8.81, 2.54, 7.66], [-8.8, 0.0, 9.67], [-6.6, 1.27, 11.59], [-8.8, 2.54, 12.4], [-6.6, 1.27, 14.3], [-8.8, 2.54, 15.1], [-8.8, 0.0, 17.04], [-6.6, 1.27, 18.98], [-8.8, 2.54, 19.79], [-6.6, 1.27, 21.68], [-8.78, 2.54, 22.5], [-8.76, -0.02, 24.43], [-6.6, 1.27, 26.5], [-9.05, 2.61, 27.05], [-2.21, 1.27, 7.07], [-4.4, 2.54, 7.66], [-4.4, 0.0, 9.67], [-2.2, 1.27, 11.59], [-4.4, 2.54, 12.4], [-2.2, 1.27, 14.3], [-4.4, 2.54, 15.1], [-4.4, 0.0, 17.04], [-2.2, 1.27, 18.98], [-4.4, 2.54, 19.79], [-2.2, 1.27, 21.68], [-4.43, 2.54, 22.5], [-4.44, -0.02, 24.44], [-2.23, 1.23, 26.04], [-4.16, 2.6, 27.04], [-4.41, 5.09, 7.07], [-6.61, -1.27, 7.66], [-6.6, 3.82, 9.67], [-4.4, 5.08, 11.59], [-6.6, -1.27, 12.4], [-4.4, 5.08, 14.3], [-6.6, -1.27, 15.1], [-6.6, 3.81, 17.04], [-4.4, 5.08, 18.98], [-6.6, -1.27, 19.79], [-4.4, 5.08, 21.68], [-6.6, -1.29, 22.52], [-6.6, 3.83, 24.55], [-4.14, 5.14, 26.54], [-6.6, -1.18, 27.32], [-8.81, -2.54, 7.07], [-0.0, 2.54, 7.66], [-11.0, -3.81, 9.67], [-8.8, -2.54, 11.59], [0.0, 2.54, 12.4], [-8.8, -2.54, 14.3], [0.0, 2.54, 15.1], [0.0, 0.0, 17.04], [-8.8, -2.54, 18.98], [0.0, 2.54, 19.79], [-8.8, -2.54, 21.68], [-10.99, -1.26, 22.47], [-10.98, -3.78, 24.33], [-9.07, -2.48, 26.53], [-0.56, 2.76, 27.23], [-0.0, 5.09, 7.07], [-2.2, 6.36, 7.66], [-2.2, 3.82, 9.67], [0.0, 5.08, 11.59], [-2.2, 6.35, 12.4], [0.0, 5.08, 14.3], [-2.2, 6.35, 15.1], [-2.2, 3.81, 17.04], [0.0, 5.08, 18.98], [-2.2, 6.35, 19.79], [0.0, 5.08, 21.68], [-2.21, 6.36, 22.47], [-2.23, 3.84, 24.33], [-10.97, 1.22, 26.05], [-1.65, 6.58, 27.23], [-3.86, -1.02, 40.96], [-6.61, -1.02, 40.95], [-2.49, 4.7, 39.77], [-5.22, 4.7, 39.77], [-6.61, -1.02, 38.32], [-3.86, -1.02, 38.35], [-5.23, 4.7, 36.94], [-2.49, 4.7, 36.94], [-3.86, -1.02, 35.55], [-6.61, -1.02, 35.55], [-2.48, 4.7, 34.17], [-5.23, 4.7, 34.17], [-6.61, -1.03, 32.78], [-3.85, -1.02, 32.78], [-5.22, 4.71, 31.43], [-2.47, 4.7, 31.41], [-3.85, -0.98, 29.87], [-6.6, -1.04, 30.08], [-2.56, 4.6, 28.65], [-5.25, 4.63, 28.7], [-9.36, 2.79, 40.96], [-1.1, 6.6, 40.95], [-8.0, 0.88, 39.77], [-10.72, 0.88, 39.77], [-1.11, 6.6, 38.32], [-9.36, 2.79, 38.35], [-10.73, 0.88, 36.94], [-7.99, 0.88, 36.94], [-9.36, 2.79, 35.55], [-1.11, 6.61, 35.55], [-7.98, 0.89, 34.17], [-10.74, 0.89, 34.17], [-1.1, 6.61, 32.74], [-9.36, 2.79, 32.8], [-10.74, 0.89, 31.41], [-7.98, 0.86, 31.43], [-9.34, 2.77, 30.05], [-1.14, 6.62, 30.03], [-7.93, 0.94, 28.71], [-10.74, 1.0, 28.63], [-3.86, 2.79, 40.96], [-6.61, 2.79, 40.95], [-2.49, 0.88, 39.77], [-5.22, 0.88, 39.77], [-6.61, 2.79, 38.32], [-3.86, 2.79, 38.35], [-5.23, 0.88, 36.94], [-2.49, 0.88, 36.94], [-3.86, 2.79, 35.55], [-6.61, 2.79, 35.55], [-2.48, 0.89, 34.17], [-5.23, 0.89, 34.17], [-6.61, 2.8, 32.74], [-3.85, 2.79, 32.8], [-5.23, 0.87, 31.43], [-2.48, 0.89, 31.4], [-3.87, 2.78, 30.06], [-6.61, 2.81, 30.11], [-2.48, 1.01, 28.63], [-5.27, 0.93, 28.71], [-9.36, -1.02, 40.96], [-1.1, 2.79, 40.95], [-8.0, 4.7, 39.77], [-10.72, -2.93, 39.77], [-1.11, 2.79, 38.32], [-9.36, -1.02, 38.35], [-10.73, -2.93, 36.94], [-7.99, 4.7, 36.94], [-9.36, -1.02, 35.55], [-1.11, 2.79, 35.55], [-7.98, 4.7, 34.17], [-10.74, -2.93, 34.17], [-1.11, 2.8, 32.73], [-9.37, -1.02, 32.78], [-10.74, -2.92, 31.41], [-7.99, 4.71, 31.43], [-9.36, -0.98, 29.87], [-1.06, 2.81, 30.03], [-7.97, 4.64, 28.7], [-10.65, -3.04, 28.64]], "largest_force_eV_per_A": 0.013}, "run_times": ["structure search with the learned potential PET-MAD and D3 (155 atoms): 264 s on 16 vCPUs (AMD EPYC).", "r²SCAN+rVV10 potentials and edges of a bulk crystal in our DFT code (5 atoms): 5 s on 16 vCPUs (AMD EPYC).", "HSE06 band edges of a bulk crystal in our DFT code (5 atoms): 12 s on 16 vCPUs (AMD EPYC).", "r²SCAN+rVV10 relaxation of a slab in our DFT code, 5 runs (75 to 155 atoms): 47 to 780 s each on 16 vCPUs (Intel Xeon).", "r²SCAN+rVV10 single point of a slab in our DFT code, 2 runs (155 atoms): 523 to 565 s each on 60 vCPUs (AMD EPYC, Intel Xeon).", "r²SCAN+rVV10 single point of a slab in our DFT code, 3 runs (75 to 80 atoms): 113 to 243 s each on 16 vCPUs (Intel Xeon)."]}